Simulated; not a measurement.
{"series": "Adsorption of the hydrides of C, N, O and F on fluorinated β-Ga₂O₃(010), with 2.9 terminal F and 8.7 bridging F per nm²", "what_changes": "the element", "about": "These values are gathered from the members' own records, and the series may have further members that aren't given here. A pair of members is compared in the methods that have both. The methods disagree on it if two put it in opposite orders, each by more than any stated margin, and it's otherwise too close to tell if one is within that margin. Signs are counted likewise. A percentage is null where the mean size is within the margin. Agreement between methods doesn't show that they're right.", "quantities": [{"quantity": "adsorption energy, in eV", "methods_and_checks": ["Plane-wave PAW DFT, with one adsorbate in a periodic slab's cell. A learned potential proposed the poses, r²SCAN+rVV10 relaxed the best, and the other functionals took its lowest structure, which they relaxed again on metals and left as it was elsewhere, so another form may be lower in them. Each value is for the lowest structure found in which the adsorbate stays whole, counted from the clean slab and the free adsorbate, and is negative for binding. A member that reacted in every start, or in effect in its lowest structure, is missing. Reactions weren't searched for and no barrier was calculated, so a member with no remark on a lower product may be only metastable too. Members can also differ in their cell, as each one's coverage shows, and unlike surfaces in their slab's thickness and in how fully they're ended."], "members": [{"member": "CH4", "note": "0.7 per nm²; no bond to the surface; counted from a metastable form of the clean slab; its class is unchecked against measurements", "r²SCAN+rVV10": -0.28, "rev-vdW-DF2": -0.19, "RPBE-D3": -0.17, "HSE06-D3": -0.22, "ωB97M-V": -0.27}, {"member": "NH3", "note": "0.7 per nm²; N bonded to the surface's Ga at 1.97 Å, hydrogen-bonded, with 1 Ga–F bond of the slab opened; counted from a metastable form of the clean slab; its class is unchecked against measurements", "r²SCAN+rVV10": -2.2, "rev-vdW-DF2": -1.99, "RPBE-D3": -1.8, "HSE06-D3": -2.16, "ωB97M-V": -2.12}, {"member": "H2O", "note": "0.7 per nm²; O bonded to the surface's Ga at 1.95 Å, hydrogen-bonded; counted from a metastable form of the clean slab; its class is unchecked against measurements", "r²SCAN+rVV10": -1.72, "rev-vdW-DF2": -1.48, "RPBE-D3": -1.25, "HSE06-D3": -1.58, "ωB97M-V": -1.61}, {"member": "HF", "note": "0.7 per nm²; F bonded to the surface's Ga at 1.95 Å, hydrogen-bonded; counted from a metastable form of the clean slab; its class is unchecked against measurements", "r²SCAN+rVV10": -1.37, "rev-vdW-DF2": -1.13, "RPBE-D3": -0.88, "HSE06-D3": -1.18, "ωB97M-V": -1.22}], "agreement": {"margin": 0.05, "all methods": {"on_each_member's_sign": {"agree": 4, "disagree": 0}, "on_each_pair's_order": {"agree": 6, "disagree": 0}}, "rev-vdW-DF2 against r²SCAN+rVV10": {"on_each_member's_sign": {"agree": 4, "disagree": 0}, "on_each_pair's_order": {"agree": 6, "disagree": 0}, "mean_difference": 0.195, "mean_absolute_difference_as_percent_of_the_mean_size": 14.0, "mean_absolute_difference_in_changes_between_members_as_percent_of_their_mean_size": 7.9}, "RPBE-D3 against r²SCAN+rVV10": {"on_each_member's_sign": {"agree": 4, "disagree": 0}, "on_each_pair's_order": {"agree": 6, "disagree": 0}, "mean_difference": 0.368, "mean_absolute_difference_as_percent_of_the_mean_size": 26.4, "mean_absolute_difference_in_changes_between_members_as_percent_of_their_mean_size": 19.8}, "HSE06-D3 against r²SCAN+rVV10": {"on_each_member's_sign": {"agree": 4, "disagree": 0}, "on_each_pair's_order": {"agree": 6, "disagree": 0}, "mean_difference": 0.108, "mean_absolute_difference_as_percent_of_the_mean_size": 7.7, "mean_absolute_difference_in_changes_between_members_as_percent_of_their_mean_size": 8.7}, "ωB97M-V against r²SCAN+rVV10": {"on_each_member's_sign": {"agree": 4, "disagree": 0}, "on_each_pair's_order": {"agree": 6, "disagree": 0}, "mean_difference": 0.0875, "mean_absolute_difference_as_percent_of_the_mean_size": 6.3, "mean_absolute_difference_in_changes_between_members_as_percent_of_their_mean_size": 7.4}}}]}